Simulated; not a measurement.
{"what": "One Ar atom of 15 eV hits bare W(110), after adding 14.2 O per nm², along the normal, as an ion from a plasma would", "aimed_at": "a point 0.1 Å from the middle of the widest gap between the top atoms", "series": "Other records change one of the energy, the projectile, the angle, the aim and the surface.", "method": "Born–Oppenheimer dynamics on r²SCAN forces from plane-wave PAW DFT in VASP, at a cutoff of 400 eV, with the PAW files W_sv_GW, O_GW_new and Ar_GW, the Γ point, Gaussian smearing of 0.2 eV and no dipole correction. Our script moved the atoms by velocity Verlet, with a varying time step. The slab was relaxed in r²SCAN, to forces of 0.02 eV/Å, and starts at rest, with no thermal or zero-point motion. The Ar arrives as a neutral atom with 15 eV far from the surface, and stands for an ion that has been neutralised on its way in. The atoms at the slab's back are on weak springs, with friction and a mass of at least 16 daltons, so that they take up the shock as a deep solid would. Atoms over 5.4 Å to the side of the first contact have a weaker friction, which takes up what would have spread sideways, unless the projectile has touched them or they're off their sites. Spin-polarised states are tried as atoms come loose, but only for H and for those with two or more unpaired electrons when free, and not always for fast ones, which can be taken out from 1 Å beyond a bond's length. If a trial's state is lower, and the atom or group that gains the moment is loose, that gets the difference back as motion, having been pulled back by too high a state. Otherwise the difference is lost. Whatever comes clear of the slab is taken out of the cell, and its energy is corrected for the rest of its way by calculating it and the slab apart. The run ends 60 fs after the last atom had 1 eV or was on its way out, or at a limit of time or steps. It goes on for up to 510 fs after the hardest collision while a halogen, or a projectile heavier than He, is driven in and most of the energy is potential, since it may then rebound. If a bond has changed, an atom other than H is over 2 Å from its place, or the slab has gained or lost an atom, it's then relaxed with its back held, which is a sudden quench.", "surface": "The slab was cut from the bulk crystal, with 5 atomic layers. The lowest 2 are held at the bulk's places. The modified layer is the lowest of 25,425 structures that a search on learned potentials tried, of which r²SCAN+rVV10 in our DFT code relaxed and ranked the best. It needn't be the form that a plasma leaves. For this impact it was repeated sideways, to 2.17 times the area. The cell is W₁₃₀O₂₆, over 184 Å², and 10.1 Å thick. Here only 26 atoms count as its back, and the rest are free.", "known_errors": "This is one trajectory, and no yield or mean. The first collision changes smoothly with the aim and the energy, but what leaves and what damage stays can change wholly with a shift of a few tenths of an Å, as a real surface's vibrations would bring. The surface is undamaged, where one under a plasma is soon disordered. The electrons stay in their ground state, so an ion's neutralisation energy and any heating of the electrons are left out. Along the part of its path that lies no more than 1 Å outside the slab, Lindhard and Scharff's formula puts the projectile's loss to them at 0.5 eV (3% of its energy), which is only a rough guide for so slow an atom. The usual cells' sizes and frictions were tested with the learned potential NEP89 and a ZBL repulsion, on 780 impacts of Ar at 25 to 75 eV on 13 surfaces, against cells of about 800 to 1,500 atoms, which for the amorphous ones were wider but no deeper. The projectile's fate was the same in 97%, and the energy that it kept differed by a mean 0.4% of the impact's. Where either cell lost an atom off its top, both lost as many in about 70%. The counts of broken bonds differed by 28% of their mean. This sort of impact hasn't been checked against measurements.", "depths": "Depths count down from the host's top, which is the highest atom of its own elements in the slab at rest, outside any loose molecule, and are negative above that. Bonds are judged by distance.", "first_atoms_near_the_line_of_flight_in_r²SCAN": [{"atom": "O", "depth_Å": -1.19, "off_the_line_by_Å": 1.47, "bonded_to": "3 W", "its_shortest_bond_Å": 1.99, "Bader_charge_e": -1.05}, {"atom": "O", "depth_Å": -1.19, "off_the_line_by_Å": 1.59, "bonded_to": "3 W", "its_shortest_bond_Å": 1.99, "Bader_charge_e": -1.05}, {"atom": "O", "depth_Å": -1.19, "off_the_line_by_Å": 1.95, "bonded_to": "3 W", "its_shortest_bond_Å": 1.99, "Bader_charge_e": -1.05}, {"atom": "W", "depth_Å": 0.0, "off_the_line_by_Å": 1.43, "bonded_to": "10 W and 3 O", "its_shortest_bond_Å": 1.99, "Bader_charge_e": 1.02}], "outcome_in_r²SCAN": "The Ar is reflected, and keeps 6.31 eV (42.1% of its energy). Nothing else leaves within 273 fs. No bond is left broken or new.", "the_trajectory_in_r²SCAN": {"fs": 273, "steps": 109, "the_projectile's_greatest_depth_Å": -1.64, "its_closest_approaches_Å": {"O": 1.96, "W": 2.05}, "what_came_clear": [{"what": "Ar", "through": "the top", "clear_after_fs": 112, "kinetic_energy_far_away_eV": 6.31, "degrees_from_the_normal": 14, "turned_by_degrees": 166, "cost_of_the_rest_of_its_way_when_taken_out_eV": 0.03}], "greatest_kinetic_energy_of_one_of_the_slab's_atoms_eV": {"W": {"in_the_trajectory": 0.77, "from_a_head-on_collision_of_two_free_atoms": 8.8}, "O": {"in_the_trajectory": 1.27, "from_a_head-on_collision_of_two_free_atoms": 12.25}}, "where_the_energy_is_at_the_end_eV": {"the_motion_of_all_that_left": 6.31, "the_motion_of_all_that_stayed": 3.66, "potential_energy": 3.84, "taken_up_by_friction": 1.15, "lost_by_the_total's_error": 0.04}, "some_steps": {"columns": ["fs", "the projectile's depth, Å", "its kinetic energy, eV", "its nearest atom, Å", "the slab's kinetic energy, eV", "the potential energy, eV"], "rows": [[1.3, -4.18, 15.01, "O 3.33", 0.0, -0.03], [8.9, -3.53, 14.8, "O 2.77", 0.0, 0.15], [16.6, -2.9, 13.35, "O 2.27", 0.04, 1.53], [26.3, -2.2, 7.23, "O 1.96", 1.12, 6.59], [45.3, -1.64, 0.43, "O 2.05", 3.57, 10.91], [47.5, -1.65, 0.56, "O 2.03", 3.7, 10.65], [64.3, -2.16, 4.76, "O 2.21", 2.66, 7.5], [77.0, -2.79, 6.11, "O 2.64", 2.71, 6.08], [88.8, -3.43, 6.33, "O 3.12", 2.97, 5.55], [100.6, -4.06, 6.34, "O 3.43", 4.13, 4.31], [112.3, -4.69, 6.33, "O 3.76", 3.01, 5.43], [152.7, null, null, null, 4.26, 4.06], [235.3, null, null, null, 2.35, 5.43]]}}, "the_hardest_collision": {"about": "The step with the greatest force on the projectile, before anything had left. Its potential energy counts from the slab at rest and the projectile far away, and is a single point in each method on r²SCAN's structures. ", "fs": 45.3, "depth_Å": -1.64, "nearest_atom": "O", "distance_Å": 2.05, "r²SCAN_force_eV_per_Å": 14.3, "the_projectile's_kinetic_energy_eV": 0.43, "potential_energy_eV": {"r²SCAN": 10.9, "r²SCAN+rVV10": 10.64, "PBEsol": 10.08, "RPBE": 11.74}, "the_methods'_spread": "1.66 eV, which is 11% of the impact's energy"}, "starting_structure": {"about": "36 atoms at and beneath the first contact, relaxed in r²SCAN. All places are in Cartesian Å, with x and y from the aim, and z from the host's top. The line of flight crosses x = y = 0 at z = 0.00.", "cell": [[8.579, -10.784, 0.0], [13.821, 4.044, 0.0], [0.0, 0.0, 24.1]], "atoms": ["O -0.44 1.40 1.19", "O -0.91 -1.29 1.19", "O 1.95 0.05 1.19", "O 1.47 -2.64 1.19", "O -3.30 0.05 1.19", "O 2.42 2.75 1.19", "O -2.82 2.75 1.19", "O 0.04 4.10 1.19", "O -1.39 -3.99 1.19", "O 4.33 -1.30 1.19", "O -3.78 -2.64 1.19", "O 4.80 1.40 1.19", "W 0.79 -1.19 0.00", "W -1.59 0.15 0.00", "W 1.27 1.50 0.00", "W -1.11 2.85 0.00", "W -2.07 -2.54 0.00", "W 3.65 0.15 0.00", "W 0.32 -3.89 0.00", "W 3.18 -2.54 0.00", "W -3.97 1.50 0.00", "W 1.75 4.20 0.00", "W -4.45 -1.19 0.00", "W 4.13 2.85 0.00", "W -0.21 0.89 -2.24", "W -0.69 -1.81 -2.24", "W 2.17 -0.46 -2.24", "W -3.07 -0.46 -2.24", "W -2.59 2.24 -2.24", "W 2.65 2.24 -2.24", "W 1.70 -3.15 -2.24", "W 0.27 3.59 -2.24", "W -1.16 -4.50 -2.24", "W 0.73 -1.11 -4.49", "W -1.65 0.24 -4.49", "W 1.21 1.59 -4.49"]}, "run_times": ["r²SCAN relaxation in VASP (156 atoms): 6,117 s on 32 vCPUs (AMD EPYC).", "single points of a free atom or molecule in VASP, in several spin states (r²SCAN) (1 atoms): 32 s on 16 vCPUs (AMD EPYC).", "a leg of a r²SCAN trajectory in VASP, 2 runs (157 atoms): 12,269 to 12,326 s each on 32 vCPUs (AMD EPYC).", "single points in VASP (r²SCAN, r²SCAN+rVV10, PBEsol, RPBE), 2 runs (156 to 157 atoms): 2,064 to 2,178 s each on 32 vCPUs (AMD EPYC).", "single points of a free atom or molecule in VASP, in several spin states (r²SCAN, r²SCAN+rVV10, PBEsol, RPBE) (1 atoms): 54 s on 16 vCPUs (AMD EPYC).", "r²SCAN single point in VASP, with Bader's charges by critic2 (156 atoms): 2,595 s on 32 vCPUs (AMD EPYC)."]}